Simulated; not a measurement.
{"series": "Selective deposition: RuO₄ [ruthenium tetroxide] on a layer of SiMe₂(nBu)(NMe₂) [butyl(dimethylamino)dimethylsilane] on each surface", "what_changes": "the surface", "about": "These values are gathered from the members' own records, and the series may have further members that aren't given here. A pair of members is compared in the methods that have both. The methods disagree on it if two put it in opposite orders, each by more than any stated margin, and it's otherwise too close to tell if one is within that margin. Signs are counted likewise. A percentage is null where the mean size is within the margin. Agreement between methods doesn't show that they're right.", "quantities": [{"quantity": "the whole precursor's adsorption energy on the full layer, in eV", "methods_and_checks": ["Plane-wave PAW DFT on slabs in the DFT code. Learned potentials proposed the structures, r²SCAN+rVV10 converged them, and any other method is a single point on those. Energies have no zero-point terms. Each member has the fastest of its searched reactions, by transition-state theory at 250 °C and 10 Pa, so the sort can change along the series. A product can fall back until its by-product leaves, or until a further step uses it up, which is assumed to take a second. An H atom that splits off an arriving molecule on a metal is assumed not to return. The layer is one packing in a small periodic cell, on an ideal slab, and a missing molecule repeats in every cell. A real layer has a range of gaps, and boundaries and dirt, and can spread aside to make room. A co-reactant can also change it, as by hydrolysing a silane's remaining ligands. So these numbers don't say whether a real film grows. No barrier in a layer has been checked against a measurement. Forty cases on layers were searched again, from another seed and with twice the effort. In r²SCAN+rVV10, 76 bound states moved by 0.06 eV on average (5% of the binding), and three were lower by 0.2 to 0.9 eV. 126 reactions' tops moved by 0.15 eV (13% of their mean distance from the gas's level): 12 were lower by 0.2 to 1.3 eV, and 14 higher by 0.2 to 1.0. So the fastest rate at 250 °C moved over a hundredfold on 17 of 75 faces. Both searches share their potentials and their rules for sites, and can miss the same path. These are calculated steps on ideal slabs, and no forecast of whether or where a film grows, even where the methods agree. A rule that we built on such steps called 22 of 50 published cases of selective deposition rightly (44%), where always saying “no selectivity” gets 25."], "members": [{"member": "amorphous SiO₂ with 4.1 OH per nm²", "r²SCAN+rVV10": -0.6, "rev-vdW-DF2": -0.49, "optB88-vdW": -0.68, "HSE06-D3(BJ)": -0.64}, {"member": "bare Cu(111)", "r²SCAN+rVV10": -4.08, "rev-vdW-DF2": -3.01, "optB88-vdW": -3.2}, {"member": "bare Ru(0001)", "note": "No sound bound state of the whole precursor was found, but a pose reacted as DFT relaxed it."}, {"member": "methylated amorphous SiO₂ (a model of SiOCH), with 2.8 Si–CH₃ and 1.4 OH per nm²", "r²SCAN+rVV10": -0.52, "rev-vdW-DF2": -0.35, "optB88-vdW": -0.55, "HSE06-D3(BJ)": -0.51}], "agreement": {"margin": 0.1, "all methods": {"on_each_member's_sign": {"agree": 3, "disagree": 0}, "on_each_pair's_order": {"agree": 2, "disagree": 0, "too_close_to_tell": 1}}, "rev-vdW-DF2 against r²SCAN+rVV10": {"on_each_member's_sign": {"agree": 3, "disagree": 0}, "on_each_pair's_order": {"agree": 2, "disagree": 0, "too_close_to_tell": 1}, "mean_difference": 0.45, "mean_absolute_difference_as_percent_of_the_mean_size": 26.0, "mean_absolute_difference_in_changes_between_members_as_percent_of_their_mean_size": 27.0}, "optB88-vdW against r²SCAN+rVV10": {"on_each_member's_sign": {"agree": 3, "disagree": 0}, "on_each_pair's_order": {"agree": 2, "disagree": 0, "too_close_to_tell": 1}, "mean_difference": 0.257, "mean_absolute_difference_as_percent_of_the_mean_size": 19.0, "mean_absolute_difference_in_changes_between_members_as_percent_of_their_mean_size": 27.0}, "HSE06-D3(BJ) against r²SCAN+rVV10": {"on_each_member's_sign": {"agree": 2, "disagree": 0}, "on_each_pair's_order": {"agree": 0, "disagree": 0, "too_close_to_tell": 1}, "mean_difference": -0.015, "mean_absolute_difference_as_percent_of_the_mean_size": 4.5, "mean_absolute_difference_in_changes_between_members_as_percent_of_their_mean_size": null}}}, {"quantity": "the energy of the fastest reaction's top on the full layer, from the reactants, in eV", "methods_and_checks": ["Plane-wave PAW DFT on slabs in the DFT code. Learned potentials proposed the structures, r²SCAN+rVV10 converged them, and any other method is a single point on those. Energies have no zero-point terms. Each member has the fastest of its searched reactions, by transition-state theory at 250 °C and 10 Pa, so the sort can change along the series. A product can fall back until its by-product leaves, or until a further step uses it up, which is assumed to take a second. An H atom that splits off an arriving molecule on a metal is assumed not to return. The layer is one packing in a small periodic cell, on an ideal slab, and a missing molecule repeats in every cell. A real layer has a range of gaps, and boundaries and dirt, and can spread aside to make room. A co-reactant can also change it, as by hydrolysing a silane's remaining ligands. So these numbers don't say whether a real film grows. No barrier in a layer has been checked against a measurement. Forty cases on layers were searched again, from another seed and with twice the effort. In r²SCAN+rVV10, 76 bound states moved by 0.06 eV on average (5% of the binding), and three were lower by 0.2 to 0.9 eV. 126 reactions' tops moved by 0.15 eV (13% of their mean distance from the gas's level): 12 were lower by 0.2 to 1.3 eV, and 14 higher by 0.2 to 1.0. So the fastest rate at 250 °C moved over a hundredfold on 17 of 75 faces. Both searches share their potentials and their rules for sites, and can miss the same path. These are calculated steps on ideal slabs, and no forecast of whether or where a film grows, even where the methods agree. A rule that we built on such steps called 22 of 50 published cases of selective deposition rightly (44%), where always saying “no selectivity” gets 25."], "members": [{"member": "amorphous SiO₂ with 4.1 OH per nm²", "note": "[C₆H₁₄Si]H* + RuO₄ → [C₆H₁₄Si]ORuO₂(OH)*, where the inhibitor's group is in square brackets.", "r²SCAN+rVV10": 0.49, "rev-vdW-DF2": 0.51, "optB88-vdW": 0.41, "HSE06-D3(BJ)": 0.38}, {"member": "bare Cu(111)", "note": "RuO₄ → RuO₃* + O*.", "r²SCAN+rVV10": -3.01, "rev-vdW-DF2": -1.88, "optB88-vdW": -2.07}, {"member": "bare Ru(0001)", "note": "RuO₄ → RuO₃* + O*. Somewhere on its path inhibitors have moved across the face, with no barrier calculated for that.", "r²SCAN+rVV10": -4.74, "rev-vdW-DF2": -3.93, "optB88-vdW": -4.2}, {"member": "methylated amorphous SiO₂ (a model of SiOCH), with 2.8 Si–CH₃ and 1.4 OH per nm²", "note": "[C₆H₁₄Si]H* + RuO₄ → [C₆H₁₄Si]ORuO₂(OH)*, where the inhibitor's group is in square brackets.", "r²SCAN+rVV10": 0.6, "rev-vdW-DF2": 0.61, "optB88-vdW": 0.53, "HSE06-D3(BJ)": 0.51}], "agreement": {"margin": 0.1, "all methods": {"on_each_member's_sign": {"agree": 4, "disagree": 0}, "on_each_pair's_order": {"agree": 5, "disagree": 0, "too_close_to_tell": 1}}, "rev-vdW-DF2 against r²SCAN+rVV10": {"on_each_member's_sign": {"agree": 4, "disagree": 0}, "on_each_pair's_order": {"agree": 5, "disagree": 0, "too_close_to_tell": 1}, "mean_difference": 0.492, "mean_absolute_difference_as_percent_of_the_mean_size": 22.3, "mean_absolute_difference_in_changes_between_members_as_percent_of_their_mean_size": 21.3}, "optB88-vdW against r²SCAN+rVV10": {"on_each_member's_sign": {"agree": 4, "disagree": 0}, "on_each_pair's_order": {"agree": 6, "disagree": 0}, "mean_difference": 0.333, "mean_absolute_difference_as_percent_of_the_mean_size": 18.4, "mean_absolute_difference_in_changes_between_members_as_percent_of_their_mean_size": 18.8}, "HSE06-D3(BJ) against r²SCAN+rVV10": {"on_each_member's_sign": {"agree": 2, "disagree": 0}, "on_each_pair's_order": {"agree": 1, "disagree": 0}, "mean_difference": -0.1, "mean_absolute_difference_as_percent_of_the_mean_size": 18.3, "mean_absolute_difference_in_changes_between_members_as_percent_of_their_mean_size": 18.2}}}, {"quantity": "the whole precursor's adsorption energy on the layer with one molecule missing, in eV", "methods_and_checks": ["Plane-wave PAW DFT on slabs in the DFT code. Learned potentials proposed the structures, r²SCAN+rVV10 converged them, and any other method is a single point on those. Energies have no zero-point terms. Each member has the fastest of its searched reactions, by transition-state theory at 250 °C and 10 Pa, so the sort can change along the series. A product can fall back until its by-product leaves, or until a further step uses it up, which is assumed to take a second. An H atom that splits off an arriving molecule on a metal is assumed not to return. The layer is one packing in a small periodic cell, on an ideal slab, and a missing molecule repeats in every cell. A real layer has a range of gaps, and boundaries and dirt, and can spread aside to make room. A co-reactant can also change it, as by hydrolysing a silane's remaining ligands. So these numbers don't say whether a real film grows. No barrier in a layer has been checked against a measurement. Forty cases on layers were searched again, from another seed and with twice the effort. In r²SCAN+rVV10, 76 bound states moved by 0.06 eV on average (5% of the binding), and three were lower by 0.2 to 0.9 eV. 126 reactions' tops moved by 0.15 eV (13% of their mean distance from the gas's level): 12 were lower by 0.2 to 1.3 eV, and 14 higher by 0.2 to 1.0. So the fastest rate at 250 °C moved over a hundredfold on 17 of 75 faces. Both searches share their potentials and their rules for sites, and can miss the same path. These are calculated steps on ideal slabs, and no forecast of whether or where a film grows, even where the methods agree. A rule that we built on such steps called 22 of 50 published cases of selective deposition rightly (44%), where always saying “no selectivity” gets 25."], "members": [{"member": "amorphous SiO₂ with 4.1 OH per nm²", "r²SCAN+rVV10": -0.55, "rev-vdW-DF2": -0.39, "optB88-vdW": -0.58, "HSE06-D3(BJ)": -0.57}, {"member": "bare Cu(111)", "note": "The full layer's own pose binds less well without the missing molecule.", "r²SCAN+rVV10": -3.87, "rev-vdW-DF2": -2.8, "optB88-vdW": -2.95}, {"member": "bare Ru(0001)", "note": "No sound bound state of the whole precursor was found, but a pose reacted as DFT relaxed it."}], "agreement": {"margin": 0.1, "all methods": {"on_each_member's_sign": {"agree": 2, "disagree": 0}, "on_each_pair's_order": {"agree": 1, "disagree": 0}}, "rev-vdW-DF2 against r²SCAN+rVV10": {"on_each_member's_sign": {"agree": 2, "disagree": 0}, "on_each_pair's_order": {"agree": 1, "disagree": 0}, "mean_difference": 0.615, "mean_absolute_difference_as_percent_of_the_mean_size": 27.8, "mean_absolute_difference_in_changes_between_members_as_percent_of_their_mean_size": 27.4}, "optB88-vdW against r²SCAN+rVV10": {"on_each_member's_sign": {"agree": 2, "disagree": 0}, "on_each_pair's_order": {"agree": 1, "disagree": 0}, "mean_difference": 0.445, "mean_absolute_difference_as_percent_of_the_mean_size": 21.5, "mean_absolute_difference_in_changes_between_members_as_percent_of_their_mean_size": 28.6}}}, {"quantity": "the energy of the fastest reaction's top on the layer with one molecule missing, from the reactants, in eV", "methods_and_checks": ["Plane-wave PAW DFT on slabs in the DFT code. Learned potentials proposed the structures, r²SCAN+rVV10 converged them, and any other method is a single point on those. Energies have no zero-point terms. Each member has the fastest of its searched reactions, by transition-state theory at 250 °C and 10 Pa, so the sort can change along the series. A product can fall back until its by-product leaves, or until a further step uses it up, which is assumed to take a second. An H atom that splits off an arriving molecule on a metal is assumed not to return. The layer is one packing in a small periodic cell, on an ideal slab, and a missing molecule repeats in every cell. A real layer has a range of gaps, and boundaries and dirt, and can spread aside to make room. A co-reactant can also change it, as by hydrolysing a silane's remaining ligands. So these numbers don't say whether a real film grows. No barrier in a layer has been checked against a measurement. Forty cases on layers were searched again, from another seed and with twice the effort. In r²SCAN+rVV10, 76 bound states moved by 0.06 eV on average (5% of the binding), and three were lower by 0.2 to 0.9 eV. 126 reactions' tops moved by 0.15 eV (13% of their mean distance from the gas's level): 12 were lower by 0.2 to 1.3 eV, and 14 higher by 0.2 to 1.0. So the fastest rate at 250 °C moved over a hundredfold on 17 of 75 faces. Both searches share their potentials and their rules for sites, and can miss the same path. These are calculated steps on ideal slabs, and no forecast of whether or where a film grows, even where the methods agree. A rule that we built on such steps called 22 of 50 published cases of selective deposition rightly (44%), where always saying “no selectivity” gets 25."], "members": [{"member": "amorphous SiO₂ with 4.1 OH per nm²", "note": "[C₆H₁₄Si]H* + RuO₄ → [C₆H₁₄Si]ORuO₂(OH)*, where the inhibitor's group is in square brackets.", "r²SCAN+rVV10": 0.6, "rev-vdW-DF2": 0.66, "optB88-vdW": 0.56, "HSE06-D3(BJ)": 0.58}, {"member": "bare Cu(111)", "note": "RuO₄ → RuO₃* + O*.", "r²SCAN+rVV10": -3.11, "rev-vdW-DF2": -2.05, "optB88-vdW": -2.18}, {"member": "bare Ru(0001)", "note": "RuO₄ → RuO₃* + O*.", "rev-vdW-DF2": -4.62, "optB88-vdW": -4.78}]}]}